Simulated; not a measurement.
{"formula": "K3LiIr2O9", "space_group": "P6_3/mmc", "property": "magnetic ground state among collinear orders", "method": {"name": "r²SCAN", "program": "dft", "known_error": "On oxides and halides that come out as metals without a U in our tests, it told rightly whether a magnet has a net moment or is an antiferromagnet in 25 of 44, and gave moments to 32 of 38 that have no magnetic order. Its competing phases and elements may have used any of our builds. Put on one zero, their energies agreed within 0.13 meV per atom in nine of ten, but about one magnetic run in fifty ended in another state."}, "notes": ["The moments are spins alone, and a site's is that within a sphere whose radius is about 0.4 of its atom's shortest bond. That holds only a third to three quarters of a 4d or 5d ion's spin.", "A label such as O2 counts that element's sites, in the structure's order.", "The values with spin–orbit coupling rest on a further run, with no atom moved and the spins started along c. All the others leave it out.", "Without a U, r²SCAN can turn an insulating oxide or halide with moments into a metal.", "The magnetic orders were compared without spin–orbit coupling, which is strong on Ir, and can change which is lowest.", "r²SCAN can give a metal moments that are too large, or that the real one lacks, and can choose the wrong order."], "caution": "Some of these results are doubtful; see the notes after them.", "structure": {"cell": {"a": 5.806, "c": 13.829}, "sites": [["K", "2b", 0, 0, 0.25], ["K", "4f", "1/3", "2/3", 0.0991], ["Li", "2a", 0, 0, 0], ["Ir", "4f", "1/3", "2/3", 0.6473], ["O", "6h", 0.5259, 0.0518, 0.25], ["O", "12k", 0.1759, 0.3518, 0.5834]], "relaxed_in": "r²SCAN", "starting_structure": "a guess, made by putting other elements into another crystal's structure, and relaxing or resizing it with learned potentials"}, "values": {"magnetic_order": "antiferromagnetic", "kind_of_order_is_decided_in_this_method": true, "net_moment_μB_per_formula_unit": 0.0, "site_moments_μB": {"Ir": [0.55, -0.55], "O2": [0.25, -0.25]}, "with_spin_orbit": {"sizes_of_spin_moments_μB": {"Ir": 0.51, "O": {"from": 0.02, "to": 0.24}}}, "without_it_on_the_same_k_points": {"sizes_of_spin_moments_μB": {"Ir": 0.55, "O": {"from": 0.02, "to": 0.25}}}, "list_of_orders": [{"order": "the ground state's order (spins opposed in none of the Ir–Ir pairs at 2.84 Å and all at 5.30 Å)", "energy_meV_per_magnetic_atom": -32}, {"order": "spins opposed in none of the Ir–Ir pairs at 2.84 Å and 1/3 at 5.30 Å", "energy_meV_per_magnetic_atom": -9.1}, {"order": "spins opposed in none of the Ir–Ir pairs at 2.84 Å and 2/3 at 5.30 Å", "energy_meV_per_magnetic_atom": -5.9}, {"order": "parallel spins", "energy_meV_per_magnetic_atom": 0}, {"order": "spins opposed in all of the Ir–Ir pairs at 2.84 Å and 1/3 at 5.30 Å", "energy_meV_per_magnetic_atom": 17.8}]}, "ground_state": {"method": "r²SCAN", "program": "dft", "energy_above_hull_meV_per_atom": 0}, "notes_on_the_results": {"notes": ["By their coarse meshes of k-points, the list's energies can be several meV off.", "Spins are parallel out to 2.84 Å, and opposed in all of the Ir–Ir pairs at 5.28 Å and in none at 5.81 Å. The spins form alternating (100) layers, 1.7 to 3.4 Å apart.", "This is the lowest state found from 14 collinear starts. The list's distances and energies, per Ir, are from rougher runs with fewer k-points, on the structure relaxed from parallel spins. With the two compared states relaxed and with the full k-points, this state lies 34 meV per Ir below parallel spins. The list leaves out further states, from +27 up.", "The Ir ions lie on a symmetry axis and, by a rough count from the net moment, may have their d level partly filled. Uniform strains that split it led to no clearly lower state, but no run started from a Jahn–Teller distortion that alternates from ion to ion. So r²SCAN could have missed a gap that needs such a distortion, or an order of the orbitals or charges."]}}